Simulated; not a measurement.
{"series": "Adsorption of EtSH on bixbyite Y₂O₃(111)", "what_changes": "how the surface is ended", "about": "These values are gathered from the members' own records, and the series may have further members that aren't given here. A pair of members is compared in the methods that have both. The methods disagree on it if two put it in opposite orders, each by more than any stated margin, and it's otherwise too close to tell if one is within that margin. Signs are counted likewise. A percentage is null where the mean size is within the margin. Agreement between methods doesn't show that they're right.", "quantities": [{"quantity": "adsorption energy, in eV", "methods_and_checks": ["Plane-wave PAW DFT, with one adsorbate in a periodic slab's cell. A learned potential proposed the poses, r²SCAN+rVV10 relaxed the best, and the other functionals took its lowest structure, which they relaxed again on metals and left as it was elsewhere, so another form may be lower in them. Each value is for the lowest structure found in which the adsorbate stays whole, counted from the clean slab and the free adsorbate, and is negative for binding. A member that reacted in every start, or in effect in its lowest structure, is missing. Reactions weren't searched for and no barrier was calculated, so a member with no remark on a lower product may be only metastable too. Members can also differ in their cell, as each one's coverage shows, and unlike surfaces in their slab's thickness and in how fully they're ended."], "members": [{"member": "bare bixbyite Y₂O₃(111)", "note": "0.5 per nm²; S bonded to the surface's Y at 3.07 Å; the search also met a lower product of a reaction, at -2.73 eV in r²SCAN+rVV10; its class is unchecked against measurements", "r²SCAN+rVV10": -1.08, "rev-vdW-DF2": -0.97, "RPBE-D3": -0.88, "HSE06-D3": -1.17, "ωB97M-V": -1.1}, {"member": "fluorinated bixbyite Y₂O₃(111), with 3.1 bridging F per nm²", "note": "0.5 per nm²; S bonded to the surface's Y at 3.05 Å; the search also met a lower product of a reaction, at -1.91 eV in r²SCAN+rVV10; its class is unchecked against measurements", "r²SCAN+rVV10": -1.01, "rev-vdW-DF2": -0.9, "RPBE-D3": -0.83, "HSE06-D3": -1.16, "ωB97M-V": -1.01}, {"member": "fluorinated bixbyite Y₂O₃(111), with 9.3 F per nm²", "note": "0.5 per nm²; S bonded to the surface's Y at 2.98 Å; its class is unchecked against measurements", "r²SCAN+rVV10": -0.74, "rev-vdW-DF2": -0.64, "RPBE-D3": -0.59, "HSE06-D3": -0.81, "ωB97M-V": -0.72}, {"member": "hydroxylated bixbyite Y₂O₃(111), with 3.1 bridging OH per nm²", "note": "0.5 per nm²; S bonded to the surface's Y at 2.95 Å, hydrogen-bonded; the search also met a lower product of a reaction, at -2.01 eV in r²SCAN+rVV10; its class is unchecked against measurements", "r²SCAN+rVV10": -0.84, "rev-vdW-DF2": -0.74, "RPBE-D3": -0.74, "HSE06-D3": -0.99, "ωB97M-V": -0.75}], "agreement": {"margin": 0.05, "all methods": {"on_each_member's_sign": {"agree": 4, "disagree": 0}, "on_each_pair's_order": {"agree": 4, "disagree": 0, "too_close_to_tell": 2}}, "rev-vdW-DF2 against r²SCAN+rVV10": {"on_each_member's_sign": {"agree": 4, "disagree": 0}, "on_each_pair's_order": {"agree": 6, "disagree": 0}, "mean_difference": 0.105, "mean_absolute_difference_as_percent_of_the_mean_size": 11.4, "mean_absolute_difference_in_changes_between_members_as_percent_of_their_mean_size": 3.4}, "RPBE-D3 against r²SCAN+rVV10": {"on_each_member's_sign": {"agree": 4, "disagree": 0}, "on_each_pair's_order": {"agree": 5, "disagree": 0, "too_close_to_tell": 1}, "mean_difference": 0.158, "mean_absolute_difference_as_percent_of_the_mean_size": 17.2, "mean_absolute_difference_in_changes_between_members_as_percent_of_their_mean_size": 27.7}, "HSE06-D3 against r²SCAN+rVV10": {"on_each_member's_sign": {"agree": 4, "disagree": 0}, "on_each_pair's_order": {"agree": 5, "disagree": 0, "too_close_to_tell": 1}, "mean_difference": -0.115, "mean_absolute_difference_as_percent_of_the_mean_size": 12.5, "mean_absolute_difference_in_changes_between_members_as_percent_of_their_mean_size": 25.2}, "ωB97M-V against r²SCAN+rVV10": {"on_each_member's_sign": {"agree": 4, "disagree": 0}, "on_each_pair's_order": {"agree": 5, "disagree": 0, "too_close_to_tell": 1}, "mean_difference": 0.0225, "mean_absolute_difference_as_percent_of_the_mean_size": 3.5, "mean_absolute_difference_in_changes_between_members_as_percent_of_their_mean_size": 29.4}}}]}